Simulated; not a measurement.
{"material": "F-43m CdS(100) on I-42d MgGeAs₂(001)", "family": "junctions of semiconductors and insulators", "design": {"substrate": "MgGeAs2", "film": "CdS F-43m", "fit": 1}, "method": "One abrupt interface between two stoichiometric slabs in vacuum, at 0 K, with the film strained to the substrate. Indices are on the axes of each space group's standard setting. Each crystal was relaxed beforehand in r²SCAN+rVV10 in VASP. The learned potential PET-MAD ranked its faces and endings, and with D3 chose the arrangement, and but for magnetic metals and some other magnets set the film's thinning and inner displacements and each slab's far face, which DFT holds as they are. r²SCAN+rVV10 in our DFT code (PAW, 480 eV, dipole correction) relaxed up to 6 Å on each side of the interface, and the same atoms of each slab alone, for up to three pairs of endings. The values are those of the pair with the highest work of separation less the cost of its two cuts, which is the potential's less what the bare slabs gain in DFT. Band edges are those of the unstrained bulk crystals in HSE06, plus any spin–orbit shift from r²SCAN in VASP, lined up by the atoms' potentials in each slab's middle, and followed to the interface along any field there.", "check_against_measurements": {"summary": "The valence offsets were compared with published measurements on 103 pairs, whatever face was measured, and the conduction offsets on 40, many of them derived from measured gaps. They were 0.91 and 0.93 eV off (root mean square). Half of the valence offsets were within 0.38 eV, but 19 missed by over 1 eV, and the worst by 3.9 eV. Sorted afterwards, those with a face that is said to be made neutral by a partly filled plane, or with a warning of a field, did no better than predicting no change, and those with a gap of over 6 eV were about 1.2 eV off. The work and the dipole are unchecked. About a fifth of the library was added after this comparison: most of its magnets, ordered alloys and semimetals, every crystal of over 24 atoms, and those with Pr, Nd or a noble gas.", "properties": {"valence offset": {"bar": "missed, with a mean error in a change of 0.92 eV, against a bar of 0.35 and 1.76 for predicting no change", "least_change_taken_as_resolved": "0.95 eV"}, "conduction offset": {"bar": "missed, with a mean error in a change of 0.70 eV, against a bar of 0.35 and 1.42 for predicting no change", "least_change_taken_as_resolved": "0.95 eV"}}}, "known_limit": "Our DFT code often warns that a k-mesh, which is shifted off Γ, lacks the crystal's symmetry. For 107 bulk crystals with that warning, the HSE06 gaps were within 0.1 eV of VASP's. Its effect on the slabs is untested.", "warnings": ["Nothing tests how far the two crystals would react in time, or whether this interface could be grown. Other faces, endings or oxygen contents can give very different values."], "caution": "Some of these results are doubtful; see the notes after them.", "substrate": {"formula": "MgGeAs2", "space_group": "I-42d", "lattice_lengths_A": [5.944, 5.944, 11.071], "face": "(001)", "cells_in_the_ending": 1, "outer_planes_before_relaxing": "As, MgGe at 1.4 Å, As₂ at 2.8 Å (the cut goes through a plane of As₂, and leaves it partly filled, with As)", "on_the_relaxed_bare_face": "each element's outermost atom lies at a depth of 0.0 Å for As, 1.2 Å for Mg and 1.6 Å for Ge", "hse06_gap_eV": 1.51, "r2scan_rvv10_gap_without_spin_orbit_coupling_eV": 1.25, "spin_orbit_coupling_included": true, "bare_ionisation_energy_eV": 5.52, "bare_electron_affinity_eV": 4.0}, "film": {"formula": "CdS", "space_group": "F-43m", "lattice_lengths_A": [5.862, 5.862, 5.862], "face": "(100)", "cells_in_the_ending": 2, "outer_planes_before_relaxing": "S, Cd₂ at 1.5 Å, S₂ at 2.9 Å", "on_the_relaxed_bare_face": "each element's outermost atom lies at a depth of 0.0 Å for S and 1.7 Å for Cd", "note": "The lattice lengths are the unstrained crystal's, and the bare levels the strained film's.", "hse06_gap_eV": 2.11, "r2scan_rvv10_gap_without_spin_orbit_coupling_eV": 1.5, "spin_orbit_coupling_included": true, "bare_ionisation_energy_eV": 7.81, "bare_electron_affinity_eV": 5.7}, "fit": "2 cells of CdS(100) on 1 of MgGeAs₂(001), with [001] along [100], in 35.3 Å² and 64 atoms; the film is strained by +1.4% and +1.4% in the plane and −2.3% along its normal", "values": {"valence_offset_eV": -0.92, "conduction_offset_eV": -0.32, "work_of_separation_J_per_m2": 2.06, "shortest_distance_across_A": 2.37, "interface_dipole_eV": 1.38, "alignment": "staggered (type II), with the lower conduction edge in CdS and the higher valence edge in MgGeAs₂"}, "standard_errors": {}, "definitions": {"valence_offset_eV": "The film's valence edge less the substrate's.", "conduction_offset_eV": "The film's conduction edge less the substrate's.", "work_of_separation_J_per_m2": "The energy to part the interface into two relaxed slabs, with the film still strained.", "shortest_distance_across_A": "The shortest distance between an atom of the substrate and one of the film.", "interface_dipole_eV": "How far joining raises the film's levels against the substrate's, from where a common vacuum level puts them."}, "search": ["the learned potential PET-MAD, with D3's dispersion, relaxed 32 placings of 2 pairs of endings, and has a work of separation of 2.04 J/m² for this one", "MgGeAs₂ ends, before relaxing and in one cell of its face, in As, MgGe at 1.4 Å, As₂ at 2.8 Å (the cut goes through a plane of As₂, and leaves it partly filled, with As)", "CdS(100) is made neutral by a partly filled outer plane, and ends, before relaxing and in 2 cells of its face, in S, Cd₂ at 1.5 Å, S₂ at 2.9 Å"], "other_endings": ["in the same DFT with CdS ending in Cd, S₂ at 1.5 Å, Cd₂ at 2.9 Å, which ranks 0.84 J/m² behind: valence offset −1.67 eV, conduction offset −1.07 eV, dipole −0.91 eV and work of separation 0.91 J/m², with a bare ionisation energy of 6.28 eV for CdS and S–As nearest across (its joined cell's furthest atom, of Cd, moved 0.92 Å; less sure, for a rearranged bare slab)"], "bonding": "shortest distance across 2.37 Å (S–Ge, the film's atom first); contacts within 1.17 times their covalent radii and 0.7 Å of both atoms' shortest: S–Ge 2.8 per nm² at 2.37 Å, S–Mg 2.8 per nm² at 2.51 Å, Cd–As 5.7 per nm² at 2.57–2.59 Å", "structure": {"cell_A": [[5.944, 0.0, 0.0], [0.0, 5.944, 0.0], [0.0, 0.0, 60.48]], "symbols": "As Mg Ge As As Mg Ge As As Mg Ge As As Mg Ge As As Mg Ge As As Mg Ge As As Mg Ge As As Mg Ge As S Cd Cd S S Cd Cd S S Cd Cd S S Cd Cd S S Cd Cd S S Cd Cd S S Cd Cd S S Cd Cd S", "substrate_atoms": 32, "positions_from_the_learned_potential_A": [[3.68, 4.07, 7.55], [5.73, 3.31, 8.89], [3.32, 5.51, 9.25], [1.44, 4.6, 10.44], [4.55, 1.36, 10.33], [2.98, 2.93, 11.77], [0.0, 0.03, 11.84], [1.34, 1.49, 13.2], [4.61, 4.46, 13.2], [2.97, 0.0, 14.58], [0.0, 2.97, 14.58], [4.46, 1.63, 15.96], [1.49, 4.31, 15.96], [0.0, 0.0, 17.35], [2.97, 2.97, 17.35], [4.31, 4.46, 18.73], [1.63, 1.49, 18.73], [0.0, 2.97, 20.11], [2.97, 0.0, 20.11], [1.49, 4.61, 21.5], [4.46, 1.34, 21.5], [2.97, 2.97, 22.88], [0.0, 0.0, 22.88], [1.33, 1.5, 24.24], [4.62, 4.45, 24.27], [2.96, 0.01, 25.59], [0.02, 2.96, 25.67], [4.43, 1.61, 27.0], [1.49, 4.37, 27.02], [5.86, 5.89, 28.43], [2.94, 2.94, 28.36], [1.59, 1.48, 29.69], [1.44, 1.58, 52.93], [0.41, 0.32, 51.19], [2.71, 2.61, 51.2], [1.55, 4.46, 49.83], [4.51, 1.48, 49.83], [0.03, 3.0, 48.4], [3.03, 5.94, 48.38], [1.54, 1.5, 46.97], [4.51, 4.47, 46.97], [0.05, 0.01, 45.54], [3.02, 2.98, 45.54], [1.54, 4.47, 44.1], [4.51, 1.5, 44.1], [0.05, 2.98, 42.67], [3.02, 0.01, 42.67], [1.54, 1.5, 41.24], [4.51, 4.47, 41.24], [0.05, 0.01, 39.81], [3.02, 2.98, 39.81], [1.54, 4.47, 38.38], [4.51, 1.5, 38.38], [0.05, 2.98, 36.94], [3.02, 0.01, 36.94], [1.54, 1.5, 35.51], [4.51, 4.47, 35.51], [0.05, 0.01, 34.11], [3.02, 2.98, 34.08], [1.5, 4.47, 32.65], [4.54, 1.5, 32.66], [0.08, 2.96, 31.16], [3.0, 0.05, 31.28], [4.31, 4.35, 29.69]], "relaxed_positions_A": [[3.68, 4.07, 7.55], [5.73, 3.31, 8.89], [3.32, 5.51, 9.25], [1.44, 4.6, 10.44], [4.55, 1.36, 10.33], [2.98, 2.93, 11.77], [0.0, 0.03, 11.84], [1.34, 1.49, 13.2], [4.61, 4.46, 13.2], [2.97, 0.0, 14.58], [0.0, 2.97, 14.58], [4.46, 1.63, 15.96], [1.49, 4.31, 15.96], [0.0, 0.0, 17.35], [2.97, 2.97, 17.35], [4.31, 4.46, 18.73], [1.63, 1.49, 18.73], [0.0, 2.97, 20.11], [2.97, 0.0, 20.11], [1.49, 4.61, 21.5], [4.46, 1.34, 21.5], [2.97, 2.97, 22.88], [0.0, 0.0, 22.88], [1.33, 1.5, 24.24], [4.62, 4.45, 24.27], [2.96, 0.01, 25.59], [0.02, 2.97, 25.67], [4.43, 1.62, 27.0], [1.49, 4.37, 27.02], [5.84, 5.88, 28.44], [2.93, 2.94, 28.36], [1.59, 1.48, 29.69], [1.43, 1.58, 52.94], [0.41, 0.32, 51.2], [2.7, 2.61, 51.21], [1.55, 4.45, 49.84], [4.51, 1.48, 49.84], [0.03, 3.0, 48.41], [3.03, 5.94, 48.39], [1.53, 1.5, 46.98], [4.5, 4.47, 46.98], [0.05, 0.01, 45.55], [3.02, 2.98, 45.55], [1.53, 4.47, 44.11], [4.5, 1.5, 44.11], [0.05, 2.98, 42.68], [3.02, 0.01, 42.68], [1.53, 1.5, 41.25], [4.5, 4.47, 41.25], [0.05, 0.01, 39.82], [3.02, 2.98, 39.82], [1.53, 4.47, 38.39], [4.5, 1.5, 38.39], [0.05, 2.98, 36.95], [3.02, 0.01, 36.95], [1.53, 1.5, 35.52], [4.5, 4.47, 35.52], [0.05, 0.01, 34.11], [3.01, 2.98, 34.07], [1.49, 4.46, 32.66], [4.54, 1.5, 32.67], [0.07, 2.96, 31.16], [3.0, 0.04, 31.29], [4.3, 4.34, 29.69]], "largest_force_eV_per_A": 0.011}, "notes_on_the_results": {"warnings": ["MgGeAs₂'s bare levels, and so the dipole, are those of its partly filled plane, and may be far from a real surface's. So may the line-up, where the crystals hardly bond.", "CdS's bare levels, and so the dipole, are those of its partly filled plane, and may be far from a real surface's. So may the line-up, where the crystals hardly bond."]}, "run_times": ["structure search with the learned potential PET-MAD and D3 (64 atoms): 147 s on 16 vCPUs (AMD EPYC).", "r²SCAN+rVV10 potentials and edges of a bulk crystal in our DFT code, 2 runs (2 to 8 atoms): 6 to 13 s each on 16 vCPUs (AMD EPYC, Intel Xeon).", "HSE06 band edges of a bulk crystal in our DFT code, 2 runs (2 to 8 atoms): 7 to 21 s each on 16 vCPUs (AMD EPYC, Intel Xeon).", "r²SCAN+rVV10 relaxation of a slab in our DFT code, 5 runs (32 to 64 atoms): 33 to 172 s each on 16 vCPUs (AMD EPYC, Intel Xeon).", "r²SCAN+rVV10 single point of a slab in our DFT code, 5 runs (32 to 64 atoms): 24 to 95 s each on 16 vCPUs (AMD EPYC, Intel Xeon)."]}